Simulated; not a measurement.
{"material": "P6₃/mmc MoSe₂(0001) on R3m MoS₂(0001)", "family": "junctions of semiconductors and insulators", "design": {"substrate": "MoS2 R3m", "film": "MoSe2", "fit": 1}, "method": "One abrupt interface between two stoichiometric slabs in vacuum, at 0 K, with the film strained to the substrate. Indices are on the axes of each space group's standard setting. Each crystal was relaxed beforehand in r²SCAN+rVV10 in VASP. The learned potential PET-MAD ranked its faces and endings, and with D3 chose the arrangement, and but for magnetic metals and some other magnets set the film's thinning and inner displacements and each slab's far face, which DFT holds as they are. r²SCAN+rVV10 in our DFT code (PAW, 480 eV, dipole correction) relaxed up to 6 Å on each side of the interface, and the same atoms of each slab alone, for up to three pairs of endings. The values are those of the pair with the highest work of separation less the cost of its two cuts, which is the potential's less what the bare slabs gain in DFT. Band edges are those of the unstrained bulk crystals in HSE06, plus any spin–orbit shift from r²SCAN in VASP, lined up by the atoms' potentials in each slab's middle, and followed to the interface along any field there.", "check_against_measurements": {"summary": "The valence offsets were compared with published measurements on 103 pairs, whatever face was measured, and the conduction offsets on 40, many of them derived from measured gaps. They were 0.91 and 0.93 eV off (root mean square). Half of the valence offsets were within 0.38 eV, but 19 missed by over 1 eV, and the worst by 3.9 eV. Sorted afterwards, those with a face that is said to be made neutral by a partly filled plane, or with a warning of a field, did no better than predicting no change, and those with a gap of over 6 eV were about 1.2 eV off. The work and the dipole are unchecked. About a fifth of the library was added after this comparison: most of its magnets, ordered alloys and semimetals, every crystal of over 24 atoms, and those with Pr, Nd or a noble gas.", "properties": {"valence offset": {"bar": "missed, with a mean error in a change of 0.92 eV, against a bar of 0.35 and 1.76 for predicting no change", "least_change_taken_as_resolved": "0.95 eV"}, "conduction offset": {"bar": "missed, with a mean error in a change of 0.70 eV, against a bar of 0.35 and 1.42 for predicting no change", "least_change_taken_as_resolved": "0.95 eV"}}}, "known_limit": "Our DFT code often warns that a k-mesh, which is shifted off Γ, lacks the crystal's symmetry. For 107 bulk crystals with that warning, the HSE06 gaps were within 0.1 eV of VASP's. Its effect on the slabs is untested.", "warnings": ["Nothing tests how far the two crystals would react in time, or whether this interface could be grown. Other faces, endings or oxygen contents can give very different values."], "caution": "Some of these results are doubtful; see the notes after them.", "substrate": {"formula": "MoS2", "space_group": "R3m", "lattice_lengths_A": [3.178, 3.178, 18.608], "face": "(0001)", "cells_in_the_ending": 1, "outer_planes_before_relaxing": "S, Mo at 1.6 Å", "on_the_relaxed_bare_face": "each element's outermost atom lies at a depth of 0.0 Å for S and 1.6 Å for Mo", "hse06_gap_eV": 1.41, "r2scan_rvv10_gap_without_spin_orbit_coupling_eV": 1.02, "spin_orbit_coupling_included": true, "bare_ionisation_energy_eV": 5.74, "bare_electron_affinity_eV": 4.33}, "film": {"formula": "MoSe2", "space_group": "P6_3/mmc", "lattice_lengths_A": [3.31, 3.31, 13.126], "face": "(0001)", "cells_in_the_ending": 1, "outer_planes_before_relaxing": "Se, Mo at 1.7 Å", "on_the_relaxed_bare_face": "each element's outermost atom lies at a depth of 0.0 Å for Se and 1.7 Å for Mo", "note": "The lattice lengths are the unstrained crystal's, and the bare levels the strained film's.", "hse06_gap_eV": 1.4, "r2scan_rvv10_gap_without_spin_orbit_coupling_eV": 1.0, "spin_orbit_coupling_included": true, "bare_ionisation_energy_eV": 5.21, "bare_electron_affinity_eV": 3.81}, "fit": "1 cell of MoSe₂(0001) on 1 of MoS₂(0001), with [1-210] along [1-210], in 8.7 Å² and 24 atoms; the film is strained by −4.0% and −4.0% in the plane and +2.5% along its normal", "values": {"valence_offset_eV": 0.42, "conduction_offset_eV": 0.41, "work_of_separation_J_per_m2": 0.37, "shortest_distance_across_A": 3.66, "interface_dipole_eV": -0.1, "alignment": "staggered (type II), with the lower conduction edge in MoS₂ and the higher valence edge in MoSe₂"}, "standard_errors": {}, "definitions": {"valence_offset_eV": "The film's valence edge less the substrate's.", "conduction_offset_eV": "The film's conduction edge less the substrate's.", "work_of_separation_J_per_m2": "The energy to part the interface into two relaxed slabs, with the film still strained.", "shortest_distance_across_A": "The shortest distance between an atom of the substrate and one of the film.", "interface_dipole_eV": "How far joining raises the film's levels against the substrate's, from where a common vacuum level puts them."}, "search": ["the learned potential PET-MAD, with D3's dispersion, relaxed 32 placings, and has a work of separation of 0.49 J/m² for this one", "MoS₂ ends, before relaxing and in one cell of its face, in S, Mo at 1.6 Å", "MoSe₂ ends, before relaxing and in one cell of its face, in Se, Mo at 1.7 Å"], "other_endings": [], "bonding": "shortest distance across 3.66 Å (Se–S, the film's atom first); contacts within 1.17 times their covalent radii and 0.7 Å of both atoms' shortest: none", "structure": {"cell_A": [[3.178, 0.0, 0.0], [-1.589, 2.752, 0.0], [0.0, 0.0, 61.44]], "symbols": "S Mo S S Mo S S Mo S S Mo S Se Mo Se Se Mo Se Se Mo Se Se Mo Se", "substrate_atoms": 12, "positions_from_the_learned_potential_A": [[1.59, 0.93, 6.66], [-0.0, 0.01, 8.21], [1.59, 0.93, 9.76], [-0.0, 0.0, 12.8], [-0.0, 1.83, 14.35], [0.0, 0.0, 15.91], [-0.0, 1.83, 19.0], [1.59, 0.92, 20.56], [0.0, 1.83, 22.11], [1.6, 0.88, 25.12], [1.6, 2.71, 26.68], [1.6, 0.88, 28.23], [1.61, 0.86, 54.78], [1.61, 2.69, 53.08], [1.61, 0.86, 51.39], [1.61, 2.69, 48.07], [1.61, 0.86, 46.37], [1.61, 2.69, 44.67], [1.6, 0.86, 41.35], [1.6, 2.69, 39.65], [1.6, 0.86, 37.95], [0.0, 1.8, 34.75], [1.59, 2.72, 33.05], [0.01, 1.8, 31.35]], "relaxed_positions_A": [[1.59, 0.93, 6.66], [-0.0, 0.01, 8.21], [1.59, 0.93, 9.76], [0.0, 0.0, 12.8], [0.0, 1.83, 14.35], [0.0, 0.0, 15.91], [0.0, 1.83, 19.0], [1.59, 0.92, 20.56], [0.0, 1.83, 22.11], [1.6, 0.89, 25.11], [1.6, 2.72, 26.66], [1.6, 0.89, 28.21], [1.61, 0.87, 55.0], [1.61, 2.7, 53.29], [1.61, 0.86, 51.6], [1.61, 2.7, 48.29], [1.61, 0.86, 46.58], [1.61, 2.7, 44.88], [1.6, 0.87, 41.57], [1.6, 2.7, 39.86], [1.6, 0.87, 38.16], [0.0, 1.8, 34.79], [1.59, 2.72, 33.09], [0.0, 1.8, 31.39]], "largest_force_eV_per_A": 0.012}, "notes_on_the_results": {"warnings": ["In the slab of MoSe₂, the elements' potentials have shifted from the bulk's by amounts that differ by 0.25 eV, and their mean places its edges.", "The joined cell has rearranged, moving an atom of Se in MoSe₂ by 1.8 Å, and another search could end elsewhere.", "Alone, the slab of MoSe₂ has rearranged, moving an atom of Se by 1.8 Å, much as in the joined cell. Its bare levels are that slab's, and the work is measured against it."]}, "run_times": ["structure search with the learned potential PET-MAD and D3 (24 atoms): 79 s on 16 vCPUs (AMD EPYC).", "r²SCAN+rVV10 potentials and edges of a bulk crystal in our DFT code, 2 runs (3 to 6 atoms): 5 to 9 s each on 16 vCPUs (AMD EPYC).", "HSE06 band edges of a bulk crystal in our DFT code, 2 runs (3 to 6 atoms): 9 to 17 s each on 16 vCPUs (AMD EPYC).", "r²SCAN+rVV10 relaxation of a slab in our DFT code, 3 runs (12 to 24 atoms): 15 to 54 s each on 16 vCPUs (AMD EPYC, Intel Xeon).", "r²SCAN+rVV10 single point of a slab in our DFT code, 3 runs (12 to 24 atoms): 8 to 26 s each on 16 vCPUs (AMD EPYC)."]}